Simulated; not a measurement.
{"material": "amorphous Sb₂₃Si₆Se₆₃.₉S₇.₁", "family": "chalcogenide glasses", "design": {"Ge": 0, "As": 0, "Sb": 23, "Si": 6, "Ga": 0, "chalcogens": {"Se": 90, "S": 10}}, "nominal_atomic_percent": {"Sb": 23, "Si": 6, "Se": 63.9, "S": 7.1}, "method": "One small cell of this glass. Two learned potentials were used, both NEPs fitted to r²SCAN-D3. The second is the first, fitted further with 1,739 structures of Sb with S, Se or Te. The second quenched this cell from the melt, at the density of its own larger glasses. The first's quench, which is also among the runs, only gave the glass's own record its density. r²SCAN-D3 in the DFT code relaxed the atoms without spin, with the volume held, and HSE06 was run on the result. A gap lies between a cell's highest filled and lowest empty levels at Γ. The gap without tail states leaves about four orbitals per hundred atoms out of each band. The formation energy is from the elements' crystals, with no correction. The quench is many orders of magnitude faster than any real melt's, and the glass has no hydrogen or pores, so a deposited film may be denser or lighter. This composition may crystallise or unmix when it is really melted. The potentials' structures are approximate, which can leave the gaps a little too narrow, and the second's haven't been compared with measurements. No glass with Sb and without Ge was compared with measurements.", "check_against_measurements": "None of these values has been checked against measurements.", "atoms_in_the_cell": {"S": 6, "Sb": 18, "Se": 51, "Si": 5}, "shows_crystalline_order": false, "formation_energy_ev_per_atom": -0.174, "r2scan_gap_ev": null, "r2scan_gap_without_tail_states_ev": 1.711, "hse06_gap_ev": null, "hse06_gap_without_tail_states_ev": 2.212, "relaxation": {"converged": true, "largest_force_left_ev_per_angstrom": 0.048}, "structure_from_the_learned_potential": {"cubic_cell_side_angstrom": 13.496, "positions_angstrom": {"S": [[9.774, 9.402, 12.06], [2.274, 4.31, 5.694], [10.144, 0.29, 8.709], [8.49, 3.105, 7.188], [0.038, 1.614, 11.858], [9.095, 6.147, 5.573]], "Sb": [[2.841, 9.491, 10.521], [9.365, 10.43, 5.013], [11.432, 6.462, 13.055], [11.137, 1.232, 12.328], [3.089, 4.748, 10.464], [7.031, 5.217, 9.566], [4.954, 12.774, 11.339], [10.33, 11.675, 0.699], [13.253, 9.688, 8.168], [9.082, 11.517, 10.943], [7.481, 0.058, 6.231], [4.949, 6.346, 1.895], [10.857, 2.428, 7.664], [9.231, 2.159, 2.124], [0.938, 3.226, 3.946], [4.021, 10.05, 0.417], [7.962, 8.028, 13.005], [3.149, 1.507, 0.853]], "Se": [[2.8, 9.678, 7.557], [13.427, 12.287, 8.166], [1.344, 8.24, 2.184], [1.863, 4.644, 12.818], [4.357, 12.931, 2.027], [7.748, 0.235, 3.461], [12.589, 8.645, 4.989], [9.056, 5.761, 12.298], [13.031, 9.505, 1.264], [1.333, 9.043, 4.362], [3.643, 2.202, 10.477], [12.603, 4.835, 10.302], [10.552, 10.158, 8.302], [5.77, 7.647, 5.521], [5.839, 10.387, 12.006], [2.642, 7.324, 7.561], [6.799, 3.742, 4.176], [3.303, 3.013, 2.934], [7.378, 2.527, 10.376], [11.328, 0.59, 1.515], [4.122, 6.421, 4.377], [11.995, 4.042, 0.412], [10.812, 6.853, 2.073], [2.879, 11.955, 3.571], [0.639, 1.909, 7.683], [1.158, 4.236, 7.575], [5.671, 2.014, 0.216], [3.785, 13.136, 7.466], [7.159, 10.994, 6.247], [9.104, 8.418, 1.909], [5.454, 12.201, 8.832], [0.699, 1.099, 5.441], [11.573, 12.202, 11.677], [8.354, 12.965, 13.028], [0.234, 9.147, 10.633], [0.783, 12.737, 2.838], [6.048, 7.85, 9.236], [10.838, 6.105, 6.929], [5.671, 8.844, 2.05], [8.279, 11.503, 2.793], [10.827, 12.567, 5.429], [7.303, 5.336, 2.515], [12.611, 6.337, 5.408], [5.16, 4.668, 7.828], [0.589, 11.536, 0.778], [2.507, 11.937, 11.441], [5.414, 5.195, 11.772], [2.99, 7.986, 12.732], [5.02, 0.948, 5.953], [10.523, 3.04, 4.213], [10.612, 3.559, 10.039]], "Si": [[4.917, 6.934, 7.533], [11.214, 12.245, 7.653], [8.782, 4.051, 5.291], [5.537, 2.849, 11.599], [13.402, 3.707, 12.145]]}}, "structure_relaxed_by_dft": {"cubic_cell_side_angstrom": 13.496, "positions_angstrom": {"S": [[9.73, 9.514, 12.222], [1.194, 4.793, 4.642], [10.344, 0.379, 8.441], [8.553, 3.219, 7.002], [0.074, 1.424, 11.892], [8.77, 6.295, 5.397]], "Sb": [[2.814, 9.484, 10.682], [9.158, 10.351, 4.824], [11.495, 6.364, 13.291], [11.029, 1.037, 12.359], [3.092, 4.628, 10.515], [7.111, 5.224, 9.585], [5.031, 12.59, 11.243], [10.224, 11.539, 0.814], [13.249, 9.478, 8.306], [9.114, 11.508, 10.85], [7.887, 0.156, 6.011], [4.498, 6.537, 2.396], [10.954, 2.587, 7.519], [9.289, 2.184, 2.193], [0.781, 2.685, 3.392], [3.895, 10.095, 0.525], [8.009, 8.084, 13.367], [3.433, 1.235, 0.928]], "Se": [[2.335, 9.546, 7.498], [13.464, 12.048, 7.893], [0.944, 8.03, 2.341], [1.85, 4.618, 12.823], [4.702, 12.787, 2.163], [7.524, 0.821, 3.488], [12.351, 9.057, 5.136], [9.035, 5.909, 12.456], [12.848, 9.502, 1.429], [1.083, 8.908, 4.555], [3.729, 2.104, 10.583], [12.845, 4.691, 10.231], [10.202, 10.352, 8.239], [5.347, 8.067, 5.757], [5.913, 10.401, 12.294], [2.767, 7.322, 8.244], [7.065, 3.831, 3.558], [3.337, 2.759, 3.013], [7.51, 2.36, 10.51], [11.384, 0.534, 1.567], [3.742, 6.534, 4.876], [12.013, 3.876, 0.317], [10.725, 6.312, 2.229], [2.94, 11.883, 3.496], [1.989, 2.285, 6.92], [0.853, 4.306, 6.783], [5.838, 2.044, 0.326], [4.308, 12.777, 7.387], [6.934, 11.261, 5.743], [9.566, 8.361, 2.041], [5.507, 11.483, 8.929], [0.553, 1.112, 5.467], [11.587, 12.188, 11.375], [8.501, 13.043, 13.058], [0.253, 9.163, 10.848], [0.972, 12.675, 2.536], [6.527, 7.879, 9.276], [10.32, 6.423, 7.015], [5.37, 8.958, 2.363], [8.288, 11.135, 2.476], [10.888, 12.344, 5.131], [7.021, 6.125, 2.775], [12.25, 6.71, 5.796], [5.236, 4.812, 7.803], [0.553, 11.334, 0.608], [2.546, 12.014, 11.539], [5.417, 5.092, 11.743], [3.048, 7.96, 12.829], [5.623, 1.155, 6.91], [10.687, 3.22, 4.162], [10.728, 3.649, 9.93]], "Si": [[5.045, 7.108, 7.783], [11.234, 12.169, 7.424], [8.795, 4.172, 5.087], [5.674, 2.725, 11.65], [13.492, 3.492, 12.122]]}}, "notes_on_the_results": {"why_null": "Values of r2scan_gap_ev and hse06_gap_ev that aren't known to be sound are left out."}, "run_times": ["the first learned potential's quench at 0.5 K/ps in LAMMPS, 4 melts to a run, 4 runs (399 to 401 atoms): 5,078 to 8,883 s each on 4 vCPUs (AMD EPYC, Intel Xeon).", "the second learned potential's quench at 0.5 K/ps in LAMMPS, 16 melts to a run: 7,215 s on 16 vCPUs (AMD EPYC).", "the second learned potential's quench of small cells in LAMMPS, 6 cells to a run: 120 s on 8 vCPUs (AMD EPYC).", "r²SCAN-D3 relaxation of the atoms in the DFT code, 6 cells to a run: 790 s on 16 vCPUs (Intel Xeon).", "HSE06 single point, 6 cells to a run: 418 s on 16 vCPUs (Intel Xeon).", "r²SCAN-D3 single point, 6 cells to a run: 90 s on 16 vCPUs (Intel Xeon)."]}